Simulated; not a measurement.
{"formula": "ScTa4S8", "space_group": "P6_3/mmc", "property": "plasma frequency and Fermi velocity", "method": {"name": "r²SCAN", "program": "The DFT code and BoltzTraP2 26.3.1", "known_error": "In our tests on 28 metals, its plasma frequencies missed the measured ones by 13% in the median and were mostly too high, most of all in the magnets Fe and FeSn, at 1.7 and 2.6 times the measured."}, "notes": ["BoltzTraP2 interpolated the bands from 96 irreducible k-points. The sums over the Fermi surface are at 300 K, without spin–orbit coupling. The plasma frequency is Drude's, unscreened. All electrons are taken to have one mean free path λ, which isn't calculated. Correlations that make electrons heavier are left out."], "structure": {"cell": {"a": 6.668, "c": 12.943}, "sites": [["Sc", "2a", 0, 0, 0], ["Ta", "2b", 0, 0, 0.25], ["Ta", "6h", 0.4943, 0.9886, 0.25], ["S", "4f", "1/3", "2/3", 0.1273], ["S", "12k", 0.1681, 0.3362, 0.6297]], "relaxed_in": "r²SCAN", "starting_structure": "a guess, made by putting other elements into another crystal's structure, and relaxing or resizing it with learned potentials"}, "values": {"plasma_frequency_eV": 2.08, "rms_fermi_velocity_1e5_m_per_s": 3.08, "resistivity_times_mean_free_path_1e-16_ohm_m2": 36.8, "lowest_plasma_frequency_eV": 1.14, "highest_plasma_frequency_eV": 2.42, "resistivity_times_mean_free_path_along_best_axis_1e-16_ohm_m2": 28.3, "resistivity_times_mean_free_path_along_worst_axis_1e-16_ohm_m2": 91.1}, "ground_state": {"method": "r²SCAN", "program": "dft", "energy_above_hull_meV_per_atom": 0, "magnetic_order": "none"}, "notes_on_the_results": {"notes": ["The plasma frequency is 2.42 eV in the ab plane and 1.14 along c, with a root mean square of 2.08. On their own k-mesh, these sums have 0.34 states per eV and atom at the Fermi level.", "The resistivity times λ is 28.3 × 10⁻¹⁶ Ω m² in the ab plane and 91.1 along c, with a harmonic mean of 36.8."]}, "run_times": {"this_property": ["r²SCAN single point with band energies, 5 runs (26 atoms, 108 k-points): from 12 s (bands at 24 k-points) to 67 s (bands at 320 k-points) on 16 vCPUs (AMD EPYC), summing to 3.0 min.", "BoltzTraP2, band interpolation and Boltzmann transport, 3 runs (26 atoms, 6 bands): from 3 s (24 irreducible k-points) to 3 s (96 irreducible k-points) on 4 vCPUs (Intel Xeon), summing to 9 s.", "Together these used 49 vCPU-minutes."]}}